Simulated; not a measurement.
{"series": "On bare bixbyite Y₂O₃(111), a reagent converts the oxide: one Y atom leaves with CH₃ ligands, and the rest of the reagent stays", "what_changes": "the reagent", "about": "These values are gathered from the members' own records, and the series may have further members that aren't given here. A pair of members is compared in the methods that have both. The methods disagree on it if two put it in opposite orders, each by more than any stated margin, and it's otherwise too close to tell if one is within that margin. Signs are counted likewise. A percentage is null where the mean size is within the margin. Agreement between methods doesn't show that they're right.", "quantities": [{"quantity": "the energy of the conversion, in eV", "methods_and_checks": ["A model of a step in thermal atomic layer etching. Materials and reagents are varied systematically, so this pair needn't be a known or workable etch. Each value is the energy of its equation's right side less the left, so a large positive one is a very unfavourable step. What isn't in square brackets is a gas. Each gas is the one written molecule, though some would condense or form dimers, as those of Al and Ga do strongly. A conversion counts from the free reagent and the bare surface, so it includes the binding of all that stays. The merely adsorbed reagent may lie far lower, so a negative value doesn't show that the oxide is etched. Plane-wave PAW DFT, with no zero-point terms. Learned potentials proposed the structures, r²SCAN+rVV10 converged them, and any other method is a single point on those. RPBE has no dispersion term, so can put a state that dispersion binds, as it does a large adsorbed molecule, far too high. This sort of step hasn't been checked against measurements on surfaces. With two or more ligands on the atom, one search alone can miss a far lower form. "], "members": [{"member": "Al(CH₃)₃", "note": "[surface] + Al(CH₃)₃ → [converted surface] + Y(CH₃)₃.", "r²SCAN+rVV10": 3.5, "HSE06-D3(BJ)": 3.67, "rev-vdW-DF2": 3.45, "RPBE": 3.19, "ωB97M-V": 3.57}, {"member": "B(CH₃)₃", "note": "[surface] + B(CH₃)₃ → [converted surface] + Y(CH₃)₃. In the converted surface, 2 of the surface's own O have changed site. That state's energy includes this, on which the methods can differ much.", "r²SCAN+rVV10": 6.21, "HSE06-D3(BJ)": 6.32, "rev-vdW-DF2": 6.0, "RPBE": 5.47, "ωB97M-V": 6.35}, {"member": "Ga(CH₃)₃", "note": "[surface] + Ga(CH₃)₃ → [converted surface] + Y(CH₃)₃.", "r²SCAN+rVV10": 5.67, "HSE06-D3(BJ)": 5.83, "rev-vdW-DF2": 5.62, "RPBE": 5.33, "ωB97M-V": 5.8}, {"member": "In(CH₃)₃", "note": "[surface] + In(CH₃)₃ → [converted surface] + Y(CH₃)₃.", "r²SCAN+rVV10": 5.08, "HSE06-D3(BJ)": 5.3, "rev-vdW-DF2": 5.16, "RPBE": 4.95, "ωB97M-V": 5.31}, {"member": "Zn(CH₃)₂", "note": "[surface] + 2 Zn(CH₃)₂ → [converted surface, 1 CH₃] + Y(CH₃)₃.", "r²SCAN+rVV10": 4.68, "HSE06-D3(BJ)": 4.73, "rev-vdW-DF2": 5.03, "RPBE": 5.22, "ωB97M-V": 4.89}], "agreement": {"margin": 0.03, "all methods but RPBE": {"on_each_member's_sign": {"agree": 5, "disagree": 0}, "on_each_pair's_order": {"agree": 10, "disagree": 0}}, "all methods": {"on_each_member's_sign": {"agree": 5, "disagree": 0}, "on_each_pair's_order": {"agree": 9, "disagree": 1}}, "HSE06-D3(BJ) against r²SCAN+rVV10": {"on_each_member's_sign": {"agree": 5, "disagree": 0}, "on_each_pair's_order": {"agree": 10, "disagree": 0}, "mean_difference": 0.142, "mean_absolute_difference_as_percent_of_the_mean_size": 2.8, "mean_absolute_difference_in_changes_between_members_as_percent_of_their_mean_size": 6.2}, "rev-vdW-DF2 against r²SCAN+rVV10": {"on_each_member's_sign": {"agree": 5, "disagree": 0}, "on_each_pair's_order": {"agree": 10, "disagree": 0}, "mean_difference": 0.024, "mean_absolute_difference_as_percent_of_the_mean_size": 2.9, "mean_absolute_difference_in_changes_between_members_as_percent_of_their_mean_size": 19.5}, "ωB97M-V against r²SCAN+rVV10": {"on_each_member's_sign": {"agree": 5, "disagree": 0}, "on_each_pair's_order": {"agree": 10, "disagree": 0}, "mean_difference": 0.156, "mean_absolute_difference_as_percent_of_the_mean_size": 3.1, "mean_absolute_difference_in_changes_between_members_as_percent_of_their_mean_size": 6.2}, "RPBE against r²SCAN+rVV10": {"on_each_member's_sign": {"agree": 5, "disagree": 0}, "on_each_pair's_order": {"agree": 9, "disagree": 1}, "mean_difference": -0.196, "mean_absolute_difference_as_percent_of_the_mean_size": 8.2, "mean_absolute_difference_in_changes_between_members_as_percent_of_their_mean_size": 43.2}}}]}